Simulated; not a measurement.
{"film": "amorphous In–Ga–Zn oxide (In:Ga:Zn = 5:1:6)", "defect": "one H in an oxygen vacancy", "series": "Single H atoms in oxygen vacancies in amorphous In–Ga–Zn oxide (In:Ga:Zn = 5:1:6), from site to site", "method": "Plane-wave PAW DFT in our DFT code, at the one k-point (¼, ¼, ¼) and at the film's own fixed lattice. r²SCAN found the structures, with the middle of a smooth cutoff at 330 eV in the searches and then at 540 eV. HSE06, DD-PBE0 and HISS are single points at those structures, at 510 eV. DD-PBE0 has 1/ε∞ = 0.256 of exact exchange, by the film's calculated ε∞, and HISS is a double range-separated hybrid. An even number of electrons was relaxed without spin, and then tested for a lower magnetic state in r²SCAN, but in the hybrids only at saddles with a narrow gap. \"HSE06, relaxed\" is no single point, but has each structure converged again in HSE06. At each charge DFT relaxed starting structures about the site, and for a full shell that stayed there a learned potential proposed more. The lowest form at the site was taken, which needn't be the lowest in the cell. Where hops were searched, it then settled, step by step, into any lower minimum that it reaches with its electrons kept, either over less than 0.2 eV or, if that minimum is no hop away, by a way no higher than its lowest hop. Values are for the settled form unless they say otherwise. Only forms with the H on metal were searched, and a hydroxyl beside trapped electrons may lie lower. Further electrons count as the defect's if a metal within 4.2 Å of the H has a good share of them, so their trap may be a new bond beside it. Some starts at −1 moved metals or an O by 1 to 3 Å to make room for one, and how fast such a form arises is unknown. The learned potential followed up only the first round of those starts, and only where that gave a new or lower form. A hop moves an O or H by over 1.5 Å to another site, or changes what an H is bonded to. It keeps any trapped electrons at every minimum and saddle on its way, and in r²SCAN has a barrier back of at least 0.15 eV. Its barrier is r²SCAN's highest saddle over the start, with no zero-point energy or correction for images. Where it has several, those within 0.1 eV of that one were tested too, and some lower ones, as where its prefactor is large. Its rate adds the waiting time over any of them that lengthens the wait by a quarter or more in some method. An untested one may still be the slowest. A rate is along that one way, and counts no time in any minimum but the start. A hop's end may fall further. A single hop may be undone, so these aren't the activation energies of diffusion. Climbing-image nudged elastic bands (NEBs) ran towards the likeliest neighbouring minima. A saddle was sought at each hump, and any that converged was relaxed down both sides, until saddles, or NEBs with no hump, joined the two ends, or a few rounds had run. The lowest hops found are given, with each sort of end in turn. Rates are from harmonic transition-state theory with quantum modes and no thermal expansion, times Skodje and Truhlar's tunnelling factor for a parabolic barrier. A prefactor is one saddle's rate divided by exp(−barrier/kT), so it includes the zero-point energy, which the barrier leaves out. Every method's rate has r²SCAN's prefactor, in which any other mode within 15 cm⁻¹ of zero counts as 15. The modes are the whole cell's, at the lower cutoff. Structures and charges are r²SCAN's. In, Ga and Zn count as bonded to O within 2.65, 2.35 and 2.5 Å, and to H within 2.45, 2.2 and 2.25. A bond to O is broken or made if it passes that by 0.15 Å on both sides. Coordinates are in Å from the O, the vacant site, the H or the middle of two H.", "film's_making": "The film is modelled by 7 cubic, periodic and stoichiometric cells of 162 atoms, with no surface and no hydrogen of their own. A learned potential cooled each from a melt, at 10 K/ps from 1,900 to 700 K, at no pressure. 1 more of this film's cells was dropped for beginning to crystallise. r²SCAN relaxed the cells to zero pressure, though a cube keeps a shear stress of about 1 GPa, and aged them: it put a vacancy (neutral, and +2) or a proton at each O, or a hydride beside each metal atom, relaxed, undid that and relaxed again, and kept any form that was over 0.04 eV lower with no O–O or metal–metal bond. A wider search can still find lower ones. A sputtered or ALD film isn't made so, and its structure may differ.", "known_errors": "At 34 sites r²SCAN's search was repeated with twice the effort and another seed. Of their 50 lowest barriers, 37 stayed within 0.05 eV. The rest moved by a median of 24%, and three several-fold, mostly as the defect began in another form. At the full cutoff and with opposite finite differences, 12 hops' r²SCAN prefactors moved by 0.08 of a decade (root mean square; 20%), but the harmonic approximation itself wasn't tested. Converged again in cells eight times as large, in r²SCAN at the lower cutoff, 61 barriers moved by 0.10 eV (root mean square; 12% of their mean), and most where the defect rearranges the film widely. Nine more had saddles whose filled level lay over r²SCAN's conduction edge or within 0.3 eV of it, and at least four of those ionised. Even with their electrons kept at the defect, the nine fell by 25% on average (17% in HSE06 at those structures), and two by over 75%. At the same structures, 31 r²SCAN barriers differed in VASP by 0.05 eV (root mean square; 6%). Against the RPA at the same structures, 36 barriers of defects with H were on average 12% lower in r²SCAN, and 7 to 8% in HSE06 and DD-PBE0, while HISS's scattered by 12%. For 24 of bare vacancies, the root mean square difference was 5% in HSE06 and DD-PBE0, 10% in r²SCAN and 14% in HISS.", "lab_check": "We found no measured barrier or rate that is known to be this defect's, so these values are unchecked. Models of films' anneals and transistors' drift that were built on like calculations have missed their tests against measurements.", "cell": {"atoms": "In30 Ga6 Zn36 O90", "side_Å": 12.66, "film's_density_g/cm³": 6.14}, "site": "cell 1, site 149 (In2Zn2), an O that was chosen at random, apart from its cell's others", "charges": [{"charge": "+1", "start": {"vacant_O_site_in_the_perfect_film": {"its_metals_(and_how_many_O_each_has)": "Zn at 2.02 Å (5 O), Zn at 2.03 Å (5 O), In at 2.17 Å (5 O), In at 2.19 Å (5 O)", "Bader_charge_e": -1.28, "electron's_potential_energy_over_the_mean_at_O_eV": 0.15}, "hydrogen_is": "H on metal", "hydrogen": [{"nearest_O_Å": 2.418, "its_metals": "In at 1.80 Å (4 O), Zn at 1.90 Å (4 O)", "Bader_charge_e": -0.41}]}, "search": "36 relaxations at neighbouring places, 28 NEBs and 35 saddles", "ionising": "It can give electrons to the conduction band, as it becomes a hydroxyl. In r²SCAN the lowest such way found has its top 0.98 eV over the start. That is only an upper bound, and has no rate, since the band lies well over its true edge at this k-point.", "hops": [{"hop": "from H on metal to a hydroxyl", "saddles_on_the_way": 2, "H_moves_Å": [1.91], "film's_change": {"furthest_move": "O by 0.93 Å", "move_over_0.5_Å": "2 O and 1 Zn", "bonds_broken": "1 Ga–O and 2 Zn–O", "bonds_made": "2 In–O and 1 Zn–O"}, "saddle": {"its_unstable_mode_moves_most": "H", "hydrogen": [{"nearest_O_Å": 1.422, "next_O_Å": 2.63, "between_those_O_Å": 2.9, "nearest_O's_metals": "In at 2.12 Å (4 O), In at 2.13 Å (5 O), Zn at 2.14 Å (5 O)", "its_metals": "In at 1.93 Å (4 O)", "Bader_charge_e": 0.04}], "atoms_within_3.5_Å_of_the_moving_H_xyz": "H 0.00 0.00 0.00; O 0.90 0.93 -0.59; In -1.67 -0.57 0.78; Zn -0.93 2.01 -0.86; Zn 1.80 -1.87 -0.40; O -1.33 0.14 -2.27; O 2.07 -0.90 1.36; In 2.39 1.12 0.92; Zn 0.58 -1.98 2.02; O -2.37 1.64 0.54; In 1.70 1.50 -2.47; O 1.12 -2.29 -2.18; O -1.24 -2.57 1.84", "imaginary_wavenumber_cm⁻¹": 1137}, "end": {"hydrogen_is": "a hydroxyl", "hydrogen": [{"nearest_O_Å": 0.975, "next_O_Å": 2.35, "between_those_O_Å": 2.84, "nearest_O's_metals": "In at 2.19 Å (4 O), In at 2.20 Å (5 O), Zn at 2.22 Å (5 O)", "Bader_charge_e": 0.57}], "trapped_electrons": {"of_the_highest_filled_level": "In with 4 O has 21% (and gains 0.66 e), Zn with 4 O has 5% (and gains 0.12 e)", "closest_of_those_metals": "In–Zn at 2.84 Å, against 3.01 in the perfect film"}}, "end_over_the_start_eV": {"r²SCAN": -0.16, "HSE06": -0.09, "DD-PBE0": -0.04, "HISS": 0.24, "HSE06, relaxed": -0.13}, "barrier_eV": {"r²SCAN": 0.55, "HSE06": 0.65, "DD-PBE0": 0.67, "HISS": 0.91, "HSE06, relaxed": 0.65}, "barrier's_range_across_methods": {"eV": 0.36, "percent_of_their_mean": 53}, "zero-point_change_eV": -0.1, "rates": {"100 °C": {"prefactor_THz": 500.0, "log10_of_the_rate_per_second": {"r²SCAN": 7.3, "HSE06": 6.0, "DD-PBE0": 5.7, "HISS": 2.4, "HSE06, relaxed": 5.9}, "range_in_decades": 4.9, "H's_rate_over_D's": 3.3}, "250 °C": {"prefactor_THz": 170.0, "log10_of_the_rate_per_second": {"r²SCAN": 9.0, "HSE06": 8.0, "DD-PBE0": 7.8, "HISS": 5.5, "HSE06, relaxed": 7.9}, "range_in_decades": 3.5, "H's_rate_over_D's": 2.1}, "400 °C": {"prefactor_THz": 110.0, "log10_of_the_rate_per_second": {"r²SCAN": 9.9, "HSE06": 9.2, "DD-PBE0": 9.0, "HISS": 7.2, "HSE06, relaxed": 9.2}, "range_in_decades": 2.7, "H's_rate_over_D's": 1.8}}, "notes": ["At the end, in r²SCAN, the highest filled level lies over the conduction edge or within 0.3 eV of it, so in a larger cell the band may take its electrons."]}, {"hop": "from H on metal to a hydroxyl", "saddles_on_the_way": 1, "H_moves_Å": [2.49], "film's_change": {"furthest_move": "Zn by 0.46 Å", "bonds_broken": "2 Zn–O", "bonds_made": "1 In–O"}, "saddle": {"its_unstable_mode_moves_most": "H", "hydrogen": [{"nearest_O_Å": 1.498, "its_metals": "In at 1.86 Å (4 O)", "Bader_charge_e": 0.01}], "atoms_within_3.5_Å_of_the_moving_H_xyz": "H 0.00 0.00 0.00; O -0.28 0.33 -1.43; In -0.86 -0.21 1.63; O 1.87 1.54 0.16; Zn 0.14 2.47 0.12; In -2.15 -0.81 -1.43; O -2.44 -1.31 0.67; O -1.34 2.11 1.45; In 1.06 -0.76 -2.79; Zn 2.76 -1.45 0.41; O 2.15 -1.95 -1.38; O -1.34 2.90 -1.24; O -0.27 -2.17 2.66", "imaginary_wavenumber_cm⁻¹": 1068}, "end": {"hydrogen_is": "a hydroxyl", "hydrogen": [{"nearest_O_Å": 0.984, "next_O_Å": 1.8, "between_those_O_Å": 2.72, "nearest_O's_metals": "In at 2.23 Å (6 O), In at 2.27 Å (6 O), In at 2.32 Å (5 O)", "Bader_charge_e": 0.59}], "trapped_electrons": {"of_the_highest_filled_level": "In with 4 O has 14% (and gains 0.45 e)"}}, "end_over_the_start_eV": {"r²SCAN": -0.32, "HSE06": -0.2, "DD-PBE0": -0.13, "HISS": 0.18, "HSE06, relaxed": -0.24}, "barrier_eV": {"r²SCAN": 0.74, "HSE06": 0.82, "DD-PBE0": 0.83, "HISS": 1.0, "HSE06, relaxed": 0.84}, "barrier's_range_across_methods": {"eV": 0.26, "percent_of_their_mean": 31}, "zero-point_change_eV": -0.06, "rates": {"100 °C": {"prefactor_THz": 120.0, "log10_of_the_rate_per_second": {"r²SCAN": 4.1, "HSE06": 3.1, "DD-PBE0": 2.8, "HISS": 0.6, "HSE06, relaxed": 2.8}, "range_in_decades": 3.5, "H's_rate_over_D's": 2.9}, "250 °C": {"prefactor_THz": 55.0, "log10_of_the_rate_per_second": {"r²SCAN": 6.6, "HSE06": 5.9, "DD-PBE0": 5.7, "HISS": 4.1, "HSE06, relaxed": 5.7}, "range_in_decades": 2.5, "H's_rate_over_D's": 2.0}, "400 °C": {"prefactor_THz": 40.0, "log10_of_the_rate_per_second": {"r²SCAN": 8.1, "HSE06": 7.5, "DD-PBE0": 7.3, "HISS": 6.1, "HSE06, relaxed": 7.3}, "range_in_decades": 2.0, "H's_rate_over_D's": 1.7}}, "notes": ["At the end, in r²SCAN and HSE06, the highest filled level lies over the conduction edge or within 0.3 eV of it, so in a larger cell the band may take its electrons."]}, {"hop": "H moves among the metals", "saddles_on_the_way": 1, "H_moves_Å": [2.82], "film's_change": {"furthest_move": "O by 0.77 Å", "move_over_0.5_Å": "1 O", "bonds_broken": "1 Zn–O"}, "saddle": {"its_unstable_mode_moves_most": "H", "hydrogen": [{"nearest_O_Å": 2.302, "its_metals": "Zn at 1.58 Å (4 O)", "Bader_charge_e": -0.39}], "atoms_within_3.5_Å_of_the_moving_H_xyz": "H 0.00 0.00 0.00; Zn 0.90 -1.28 0.26; O 0.14 2.27 0.38; O -2.08 0.47 -1.43; In 0.93 1.92 -1.49; O 0.46 -2.06 -1.59; O 1.27 -0.22 2.42; In -0.71 -0.68 -2.71; In 1.31 1.76 1.94; Zn -0.16 -1.42 2.81; O 2.83 -1.47 -0.19; O 0.40 -2.83 1.42; Zn -1.69 2.75 0.15; O 0.93 0.62 -3.13; In -2.96 -0.09 1.73", "imaginary_wavenumber_cm⁻¹": 354}, "end": {"hydrogen_is": "H on metal", "hydrogen": [{"nearest_O_Å": 2.408, "its_metals": "Zn at 1.66 Å (4 O), In at 1.89 Å (4 O)", "Bader_charge_e": -0.44}]}, "end_over_the_start_eV": {"r²SCAN": 1.2, "HSE06": 1.34, "DD-PBE0": 1.34, "HISS": 1.39, "HSE06, relaxed": 1.36}, "barrier_eV": {"r²SCAN": 1.42, "HSE06": 1.54, "DD-PBE0": 1.54, "HISS": 1.57, "HSE06, relaxed": 1.57}, "barrier's_range_across_methods": {"eV": 0.15, "percent_of_their_mean": 10}, "zero-point_change_eV": 0.0, "rates": {"100 °C": {"prefactor_THz": 4.4, "log10_of_the_rate_per_second": {"r²SCAN": -6.5, "HSE06": -8.2, "DD-PBE0": -8.2, "HISS": -8.5, "HSE06, relaxed": -8.5}, "range_in_decades": 2.0, "H's_rate_over_D's": 1.5}, "250 °C": {"prefactor_THz": 4.7, "log10_of_the_rate_per_second": {"r²SCAN": -1.0, "HSE06": -2.2, "DD-PBE0": -2.2, "HISS": -2.4, "HSE06, relaxed": -2.4}, "range_in_decades": 1.4, "H's_rate_over_D's": 1.4}, "400 °C": {"prefactor_THz": 4.8, "log10_of_the_rate_per_second": {"r²SCAN": 2.1, "HSE06": 1.1, "DD-PBE0": 1.1, "HISS": 0.9, "HSE06, relaxed": 0.9}, "range_in_decades": 1.1, "H's_rate_over_D's": 1.4}}}]}], "note_on_the_runs": "A run of rough relaxations has up to four, with the time of all and the steps of the longest.", "run_times": ["rough r²SCAN relaxations of a search, in our DFT code, 9 runs (162 atoms): 331 to 506 s each on 8 vCPUs (AMD EPYC).", "rough r²SCAN bands, with their saddles and descents, in our DFT code, 28 runs (162 atoms): 118 to 2,140 s each on 8 vCPUs (AMD EPYC).", "r²SCAN saddle search and single point, in our DFT code, 4 runs (162 atoms): 227 to 301 s each on 8 vCPUs (AMD EPYC).", "single points in HSE06, DD-PBE0, HISS, with the search for lower states, in our DFT code, 6 runs (162 atoms): 37 to 51 s each on one H200.", "HSE06 saddle search and single point, in our DFT code, 3 runs (162 atoms): 26 to 37 s each on one H200.", "r²SCAN relaxation and single point, in our DFT code, 3 runs (162 atoms): 244 to 431 s each on 8 vCPUs (AMD EPYC).", "HSE06 relaxation and single point, in our DFT code, 3 runs (162 atoms): 25 to 29 s each on one H200.", "the whole cell's rough r²SCAN force constants, by finite differences, in our DFT code, 4 runs (162 atoms): 161 to 210 s each on one H200."]}